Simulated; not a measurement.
{"series": "Thermal ALD from Mo(C6H6)2 and NH3 and then H2", "what_changes": "the film or its face", "about": "These values are gathered from the members' own records, and the series may have further members that aren't given here. A pair of members is compared in the methods that have both. The methods disagree on it if two put it in opposite orders, each by more than any stated margin, and it's otherwise too close to tell if one is within that margin. Signs are counted likewise. A percentage is null where the mean size is within the margin. Agreement between methods doesn't show that they're right.", "quantities": [{"quantity": "the lowest temperature at which the film grows, limited or not, in K", "methods_and_checks": ["Our own mean-field simulations of thermal ALD on one face of the film, every 25 °C from 50 to 650 °C, with rate constants from plane-wave DFT: rev-vdW-DF2's structures and vibrations, and each functional's single points. Doses are 10 Pa of the precursor for 2 s and 100 Pa of each co-reactant for 10 s. optB88-vdW is close kin to rev-vdW-DF2, and RPBE has no dispersion, which can give a molecule a false barrier to landing. The model has only the film's own surface and buries free carbon only where a quantity says so, so it can miss the decomposition that ends a real window. It assumes that by-products never return, so that an uphill cycle can run, that a dose of Si or B limits itself, and that just one layer of a compound film can react in a cycle, and mixes freely. It also assumes that H and a co-reactant's own species don't crowd the precursor's, though in DFT's layers they do. Many windows rest on that, so a note gives rev-vdW-DF2's value with shared crowding where it differs. Each cycle has its own list of steps, whose choice can change a carbon-bearing precursor's growth hundreds of times, and decide whether there is any. A full layer can jam, since a step's products need their whole size in it, which can give a false lack of growth. Growth can be very sensitive to those sizes: making one residue 7% smaller cut one cycle's a hundredfold, and giving fragments that differ only in H their own sizes, in place of one, moved some onsets by over 200 K, in several functionals alike. Growth counts as the film's where it's near its composition, the precursor doesn't go on depositing with its residues, and no one foreign solid stays favoured, with over one atom a nm² of its foreign elements on the face, through all the doses (in unlimited growth, the precursor's) of the last cycle, or of most of the last ones where they swing. One usually is after some dose, so a real film may be impure. Growth doesn't count as self-limited where a longer dose of the precursor, or of a co-reactant with Al or Zn, was found to raise the deposit steeply, to several layers. All four functionals put every checked deposition from a halide, a carbonyl or RuO4 too far uphill, by about half of its enthalpy's mean size, so a lack of growth, or etching, may be false even where they agree. This model missed our pass mark against published processes (70% of each outcome right, and temperatures within 50 K, better than guessing their median and 75% in order). So did an earlier version, whose cases guided its changes. It ran at its own doses, on flat faces, and is fitted to no case, but wasn't built blind to any. Growth counted, self-limited or not, at any temperature that the paper tried, unless one foreign solid stayed favoured. The figures are rev-vdW-DF2's. Its new cases are too few for a pass. Of 6 processes that grew the metal, it grew it in 3, but all of those are just old cases with one more dose. In 6 that grew an oxide or a nitride, it grew no metal, but nothing else either. For 7 precursors, its temperatures of decomposition were a mean 219 K from the published ones (42% of the absolute temperature; +162 K with its sign), or 120 K (23%; +40 K) if their carbon can become graphite, against 85 K for guessing their median. Many of the published ones are only upper bounds, and one is disputed. On the old cases, which are no test of the changes, it grew the metal in 19 of the 24 that did (RPBE in 4, and rev-vdW-DF2 in 2 if every adsorbate crowds every other), and wrongly in 3 of the 11 that didn't. It was off by 78 K (16%; +58 K) in 18 lowest reported temperatures of growth, against 47 K for guessing, and by 267 K (50%; +255 K) in 8 of decomposition, or 126 K (24%; +37 K) with graphite, against 86 K. Temperatures outside 50 to 650 °C count as those ends, and without graphite 9 of the 15 precursors didn't decompose below 650 °C. Most of the processes that grew the metal burn the ligands of Ru, Rh or Ir, and none confirms the model's growth from a chloride, or of a silicide or an aluminide. The model also missed our pass mark on published processes for Co, Cu, Ni, Pt, W and four nitrides, with no silicide or aluminide among them. They were listed beforehand, but the model was then changed after runs on closely related cycles, and a few weren't calculated. In rev-vdW-DF2 it grew the metal in 13 of 15 that did (7 if every adsorbate crowds every other, and 4 in RPBE), though two of those were only a Cu precursor's own decomposition. The count stayed at 13 until more of nitrogen's steps were added, which made it 14, but that came after these results had been seen, so the gain is no test. It grew the metal in just 2 of 12 more that had been set aside as poorer tests. It grew a conducting nitride in 2 of 10 that did, and only from 450 °C. Of 28 that gave an oxide, another nitride or nothing, it wrongly grew the conductor in 11 (4 with that crowding), and nothing in 14. With O₂ or O₃ as the only co-reactant, all 12 processes of Co, Cu, Ni and W really gave oxides, but it gave the metal in 7. It was off by a mean 122 K (23% of the absolute temperature; +89 K with its sign) in 11 lowest reported temperatures of growth, most of all on the nitrides, against 79 K for guessing their median. In 11 temperatures of decomposition, many only bounds and none on Cu or Ni, it was off by 264 K (51%; +264 K), or 135 K (26%; +84 K) with graphite, against 66 K. Those figures count as 650 °C the 2 that didn't grow below that, and the 7 that didn't decompose (1 with graphite)."], "members": [{"member": "Mo(110)", "note": "None up to 923 K in rev-vdW-DF2, r²SCAN+rVV10 and optB88-vdW. Perhaps lower in RPBE. How much of it would form wasn't calculated. The precursor's carbon has no sink in the model's main runs, so any that stays shuts the face, and limits the growth by assumption. A lack of deposition by the precursor alone, or a window's upper end, is therefore no sign that it's stable. In the other limit, if its carbon can also become graphite with no barrier, which may be too easy, the precursor alone first goes on depositing at 150 °C in rev-vdW-DF2. Only bare C atoms and chains become graphite, so any other fragments can jam the face, and delay that by over 100 K. Growth counts as self-limited at 350 to 650 °C in optB88-vdW; 125 to 200, 350 to 475 and 550 to 650 °C in RPBE, though it's unlimited at a lower temperature. Only thresholds tell the two apart, so it may still rise in step with the dose. Near or below the simulated amounts of CN*, DFT's layers rebuild the face or react, so their saturation is unsure, and a real face may go on reacting."}, {"member": "β-Mo₂N(001)", "note": "None up to 923 K in r²SCAN+rVV10 and RPBE. With shared crowding, none. On a nitride the model has only some of the states through which a real cycle may run, and the metal has to lose its halogens and organic ligands before it joins the film. That can decide the outcome, so a lack of growth may be false. In rev-vdW-DF2 a deposit of another composition grows at 625 °C, which doesn't count as the film. At 625 °C the solids gain 0.8 N for each Mo. The precursor's carbon has no sink in the model's main runs, so any that stays shuts the face, and limits the growth by assumption. A lack of deposition by the precursor alone, or a window's upper end, is therefore no sign that it's stable. In the other limit, if its carbon can also become graphite with no barrier, which may be too easy, the precursor alone first goes on depositing at 350 °C in rev-vdW-DF2. Only bare C atoms and chains become graphite, so any other fragments can jam the face, and delay that by over 100 K. Near or below the simulated amounts of C* and N*, DFT's layers rebuild the face or react, so their saturation is unsure, and a real face may go on reacting.", "rev-vdW-DF2": 923.0, "optB88-vdW": 923.0}]}, {"quantity": "the lowest temperature at which one dose of the precursor by itself leaves a C atom a nm² in broken ligands, in K", "methods_and_checks": ["Our own mean-field simulations of thermal ALD on one face of the film, every 25 °C from 50 to 650 °C, with rate constants from plane-wave DFT: rev-vdW-DF2's structures and vibrations, and each functional's single points. Doses are 10 Pa of the precursor for 2 s and 100 Pa of each co-reactant for 10 s. optB88-vdW is close kin to rev-vdW-DF2, and RPBE has no dispersion, which can give a molecule a false barrier to landing. The model has only the film's own surface and buries free carbon only where a quantity says so, so it can miss the decomposition that ends a real window. It assumes that by-products never return, so that an uphill cycle can run, that a dose of Si or B limits itself, and that just one layer of a compound film can react in a cycle, and mixes freely. It also assumes that H and a co-reactant's own species don't crowd the precursor's, though in DFT's layers they do. Many windows rest on that, so a note gives rev-vdW-DF2's value with shared crowding where it differs. Each cycle has its own list of steps, whose choice can change a carbon-bearing precursor's growth hundreds of times, and decide whether there is any. A full layer can jam, since a step's products need their whole size in it, which can give a false lack of growth. Growth can be very sensitive to those sizes: making one residue 7% smaller cut one cycle's a hundredfold, and giving fragments that differ only in H their own sizes, in place of one, moved some onsets by over 200 K, in several functionals alike. Growth counts as the film's where it's near its composition, the precursor doesn't go on depositing with its residues, and no one foreign solid stays favoured, with over one atom a nm² of its foreign elements on the face, through all the doses (in unlimited growth, the precursor's) of the last cycle, or of most of the last ones where they swing. One usually is after some dose, so a real film may be impure. Growth doesn't count as self-limited where a longer dose of the precursor, or of a co-reactant with Al or Zn, was found to raise the deposit steeply, to several layers. All four functionals put every checked deposition from a halide, a carbonyl or RuO4 too far uphill, by about half of its enthalpy's mean size, so a lack of growth, or etching, may be false even where they agree. This model missed our pass mark against published processes (70% of each outcome right, and temperatures within 50 K, better than guessing their median and 75% in order). So did an earlier version, whose cases guided its changes. It ran at its own doses, on flat faces, and is fitted to no case, but wasn't built blind to any. Growth counted, self-limited or not, at any temperature that the paper tried, unless one foreign solid stayed favoured. The figures are rev-vdW-DF2's. Its new cases are too few for a pass. Of 6 processes that grew the metal, it grew it in 3, but all of those are just old cases with one more dose. In 6 that grew an oxide or a nitride, it grew no metal, but nothing else either. For 7 precursors, its temperatures of decomposition were a mean 219 K from the published ones (42% of the absolute temperature; +162 K with its sign), or 120 K (23%; +40 K) if their carbon can become graphite, against 85 K for guessing their median. Many of the published ones are only upper bounds, and one is disputed. On the old cases, which are no test of the changes, it grew the metal in 19 of the 24 that did (RPBE in 4, and rev-vdW-DF2 in 2 if every adsorbate crowds every other), and wrongly in 3 of the 11 that didn't. It was off by 78 K (16%; +58 K) in 18 lowest reported temperatures of growth, against 47 K for guessing, and by 267 K (50%; +255 K) in 8 of decomposition, or 126 K (24%; +37 K) with graphite, against 86 K. Temperatures outside 50 to 650 °C count as those ends, and without graphite 9 of the 15 precursors didn't decompose below 650 °C. Most of the processes that grew the metal burn the ligands of Ru, Rh or Ir, and none confirms the model's growth from a chloride, or of a silicide or an aluminide. The model also missed our pass mark on published processes for Co, Cu, Ni, Pt, W and four nitrides, with no silicide or aluminide among them. They were listed beforehand, but the model was then changed after runs on closely related cycles, and a few weren't calculated. In rev-vdW-DF2 it grew the metal in 13 of 15 that did (7 if every adsorbate crowds every other, and 4 in RPBE), though two of those were only a Cu precursor's own decomposition. The count stayed at 13 until more of nitrogen's steps were added, which made it 14, but that came after these results had been seen, so the gain is no test. It grew the metal in just 2 of 12 more that had been set aside as poorer tests. It grew a conducting nitride in 2 of 10 that did, and only from 450 °C. Of 28 that gave an oxide, another nitride or nothing, it wrongly grew the conductor in 11 (4 with that crowding), and nothing in 14. With O₂ or O₃ as the only co-reactant, all 12 processes of Co, Cu, Ni and W really gave oxides, but it gave the metal in 7. It was off by a mean 122 K (23% of the absolute temperature; +89 K with its sign) in 11 lowest reported temperatures of growth, most of all on the nitrides, against 79 K for guessing their median. In 11 temperatures of decomposition, many only bounds and none on Cu or Ni, it was off by 264 K (51%; +264 K), or 135 K (26%; +84 K) with graphite, against 66 K. Those figures count as 650 °C the 2 that didn't grow below that, and the 7 that didn't decompose (1 with graphite)."], "members": [{"member": "Mo(110)", "note": "Perhaps lower in rev-vdW-DF2, r²SCAN+rVV10, optB88-vdW and RPBE. The precursor's carbon has no sink in the model's main runs, so any that stays shuts the face, and limits the growth by assumption. A lack of deposition by the precursor alone, or a window's upper end, is therefore no sign that it's stable. In the other limit, if its carbon can also become graphite with no barrier, which may be too easy, the precursor alone first goes on depositing at 150 °C in rev-vdW-DF2. Only bare C atoms and chains become graphite, so any other fragments can jam the face, and delay that by over 100 K."}, {"member": "β-Mo₂N(001)", "note": "None up to 923 K in RPBE. Perhaps lower in rev-vdW-DF2, r²SCAN+rVV10 and optB88-vdW. On a nitride the model has only some of the states through which a real cycle may run, and the metal has to lose its halogens and organic ligands before it joins the film. That can decide the outcome, so a lack of growth may be false. The precursor's carbon has no sink in the model's main runs, so any that stays shuts the face, and limits the growth by assumption. A lack of deposition by the precursor alone, or a window's upper end, is therefore no sign that it's stable. In the other limit, if its carbon can also become graphite with no barrier, which may be too easy, the precursor alone first goes on depositing at 350 °C in rev-vdW-DF2. Only bare C atoms and chains become graphite, so any other fragments can jam the face, and delay that by over 100 K. Near or below the simulated amounts of C*, DFT's layers rebuild the face or react, so their saturation is unsure, and a real face may go on reacting."}]}, {"quantity": "the lowest temperature at which the precursor by itself goes on depositing if its carbon can also become graphite with no barrier, in K", "methods_and_checks": ["Our own mean-field simulations of thermal ALD on one face of the film, every 25 °C from 50 to 650 °C, with rate constants from plane-wave DFT: rev-vdW-DF2's structures and vibrations, and each functional's single points. Doses are 10 Pa of the precursor for 2 s and 100 Pa of each co-reactant for 10 s. optB88-vdW is close kin to rev-vdW-DF2, and RPBE has no dispersion, which can give a molecule a false barrier to landing. The model has only the film's own surface and buries free carbon only where a quantity says so, so it can miss the decomposition that ends a real window. It assumes that by-products never return, so that an uphill cycle can run, that a dose of Si or B limits itself, and that just one layer of a compound film can react in a cycle, and mixes freely. It also assumes that H and a co-reactant's own species don't crowd the precursor's, though in DFT's layers they do. Many windows rest on that, so a note gives rev-vdW-DF2's value with shared crowding where it differs. Each cycle has its own list of steps, whose choice can change a carbon-bearing precursor's growth hundreds of times, and decide whether there is any. A full layer can jam, since a step's products need their whole size in it, which can give a false lack of growth. Growth can be very sensitive to those sizes: making one residue 7% smaller cut one cycle's a hundredfold, and giving fragments that differ only in H their own sizes, in place of one, moved some onsets by over 200 K, in several functionals alike. Growth counts as the film's where it's near its composition, the precursor doesn't go on depositing with its residues, and no one foreign solid stays favoured, with over one atom a nm² of its foreign elements on the face, through all the doses (in unlimited growth, the precursor's) of the last cycle, or of most of the last ones where they swing. One usually is after some dose, so a real film may be impure. Growth doesn't count as self-limited where a longer dose of the precursor, or of a co-reactant with Al or Zn, was found to raise the deposit steeply, to several layers. All four functionals put every checked deposition from a halide, a carbonyl or RuO4 too far uphill, by about half of its enthalpy's mean size, so a lack of growth, or etching, may be false even where they agree. This model missed our pass mark against published processes (70% of each outcome right, and temperatures within 50 K, better than guessing their median and 75% in order). So did an earlier version, whose cases guided its changes. It ran at its own doses, on flat faces, and is fitted to no case, but wasn't built blind to any. Growth counted, self-limited or not, at any temperature that the paper tried, unless one foreign solid stayed favoured. The figures are rev-vdW-DF2's. Its new cases are too few for a pass. Of 6 processes that grew the metal, it grew it in 3, but all of those are just old cases with one more dose. In 6 that grew an oxide or a nitride, it grew no metal, but nothing else either. For 7 precursors, its temperatures of decomposition were a mean 219 K from the published ones (42% of the absolute temperature; +162 K with its sign), or 120 K (23%; +40 K) if their carbon can become graphite, against 85 K for guessing their median. Many of the published ones are only upper bounds, and one is disputed. On the old cases, which are no test of the changes, it grew the metal in 19 of the 24 that did (RPBE in 4, and rev-vdW-DF2 in 2 if every adsorbate crowds every other), and wrongly in 3 of the 11 that didn't. It was off by 78 K (16%; +58 K) in 18 lowest reported temperatures of growth, against 47 K for guessing, and by 267 K (50%; +255 K) in 8 of decomposition, or 126 K (24%; +37 K) with graphite, against 86 K. Temperatures outside 50 to 650 °C count as those ends, and without graphite 9 of the 15 precursors didn't decompose below 650 °C. Most of the processes that grew the metal burn the ligands of Ru, Rh or Ir, and none confirms the model's growth from a chloride, or of a silicide or an aluminide. The model also missed our pass mark on published processes for Co, Cu, Ni, Pt, W and four nitrides, with no silicide or aluminide among them. They were listed beforehand, but the model was then changed after runs on closely related cycles, and a few weren't calculated. In rev-vdW-DF2 it grew the metal in 13 of 15 that did (7 if every adsorbate crowds every other, and 4 in RPBE), though two of those were only a Cu precursor's own decomposition. The count stayed at 13 until more of nitrogen's steps were added, which made it 14, but that came after these results had been seen, so the gain is no test. It grew the metal in just 2 of 12 more that had been set aside as poorer tests. It grew a conducting nitride in 2 of 10 that did, and only from 450 °C. Of 28 that gave an oxide, another nitride or nothing, it wrongly grew the conductor in 11 (4 with that crowding), and nothing in 14. With O₂ or O₃ as the only co-reactant, all 12 processes of Co, Cu, Ni and W really gave oxides, but it gave the metal in 7. It was off by a mean 122 K (23% of the absolute temperature; +89 K with its sign) in 11 lowest reported temperatures of growth, most of all on the nitrides, against 79 K for guessing their median. In 11 temperatures of decomposition, many only bounds and none on Cu or Ni, it was off by 264 K (51%; +264 K), or 135 K (26%; +84 K) with graphite, against 66 K. Those figures count as 650 °C the 2 that didn't grow below that, and the 7 that didn't decompose (1 with graphite)."], "members": [{"member": "Mo(110)", "note": "Perhaps lower in RPBE. The precursor's carbon has no sink in the model's main runs, so any that stays shuts the face, and limits the growth by assumption. A lack of deposition by the precursor alone, or a window's upper end, is therefore no sign that it's stable. In the other limit, if its carbon can also become graphite with no barrier, which may be too easy, the precursor alone first goes on depositing at 150 °C in rev-vdW-DF2. Only bare C atoms and chains become graphite, so any other fragments can jam the face, and delay that by over 100 K.", "rev-vdW-DF2": 423.0, "r²SCAN+rVV10": 423.0, "optB88-vdW": 423.0}, {"member": "β-Mo₂N(001)", "note": "No temperature can be given in RPBE. With shared crowding, 673 K. On a nitride the model has only some of the states through which a real cycle may run, and the metal has to lose its halogens and organic ligands before it joins the film. That can decide the outcome, so a lack of growth may be false. The precursor's carbon has no sink in the model's main runs, so any that stays shuts the face, and limits the growth by assumption. A lack of deposition by the precursor alone, or a window's upper end, is therefore no sign that it's stable. In the other limit, if its carbon can also become graphite with no barrier, which may be too easy, the precursor alone first goes on depositing at 350 °C in rev-vdW-DF2. Only bare C atoms and chains become graphite, so any other fragments can jam the face, and delay that by over 100 K. Near or below the simulated amounts of C*, DFT's layers rebuild the face or react, so their saturation is unsure, and a real face may go on reacting.", "rev-vdW-DF2": 623.0, "r²SCAN+rVV10": 698.0, "optB88-vdW": 623.0}]}, {"quantity": "the width of the film's window of self-limited growth up to 400 °C, in K (25 for each temperature in it)", "methods_and_checks": ["Our own mean-field simulations of thermal ALD on one face of the film, every 25 °C from 50 to 650 °C, with rate constants from plane-wave DFT: rev-vdW-DF2's structures and vibrations, and each functional's single points. Doses are 10 Pa of the precursor for 2 s and 100 Pa of each co-reactant for 10 s. optB88-vdW is close kin to rev-vdW-DF2, and RPBE has no dispersion, which can give a molecule a false barrier to landing. The model has only the film's own surface and buries free carbon only where a quantity says so, so it can miss the decomposition that ends a real window. It assumes that by-products never return, so that an uphill cycle can run, that a dose of Si or B limits itself, and that just one layer of a compound film can react in a cycle, and mixes freely. It also assumes that H and a co-reactant's own species don't crowd the precursor's, though in DFT's layers they do. Many windows rest on that, so a note gives rev-vdW-DF2's value with shared crowding where it differs. Each cycle has its own list of steps, whose choice can change a carbon-bearing precursor's growth hundreds of times, and decide whether there is any. A full layer can jam, since a step's products need their whole size in it, which can give a false lack of growth. Growth can be very sensitive to those sizes: making one residue 7% smaller cut one cycle's a hundredfold, and giving fragments that differ only in H their own sizes, in place of one, moved some onsets by over 200 K, in several functionals alike. Growth counts as the film's where it's near its composition, the precursor doesn't go on depositing with its residues, and no one foreign solid stays favoured, with over one atom a nm² of its foreign elements on the face, through all the doses (in unlimited growth, the precursor's) of the last cycle, or of most of the last ones where they swing. One usually is after some dose, so a real film may be impure. Growth doesn't count as self-limited where a longer dose of the precursor, or of a co-reactant with Al or Zn, was found to raise the deposit steeply, to several layers. All four functionals put every checked deposition from a halide, a carbonyl or RuO4 too far uphill, by about half of its enthalpy's mean size, so a lack of growth, or etching, may be false even where they agree. This model missed our pass mark against published processes (70% of each outcome right, and temperatures within 50 K, better than guessing their median and 75% in order). So did an earlier version, whose cases guided its changes. It ran at its own doses, on flat faces, and is fitted to no case, but wasn't built blind to any. Growth counted, self-limited or not, at any temperature that the paper tried, unless one foreign solid stayed favoured. The figures are rev-vdW-DF2's. Its new cases are too few for a pass. Of 6 processes that grew the metal, it grew it in 3, but all of those are just old cases with one more dose. In 6 that grew an oxide or a nitride, it grew no metal, but nothing else either. For 7 precursors, its temperatures of decomposition were a mean 219 K from the published ones (42% of the absolute temperature; +162 K with its sign), or 120 K (23%; +40 K) if their carbon can become graphite, against 85 K for guessing their median. Many of the published ones are only upper bounds, and one is disputed. On the old cases, which are no test of the changes, it grew the metal in 19 of the 24 that did (RPBE in 4, and rev-vdW-DF2 in 2 if every adsorbate crowds every other), and wrongly in 3 of the 11 that didn't. It was off by 78 K (16%; +58 K) in 18 lowest reported temperatures of growth, against 47 K for guessing, and by 267 K (50%; +255 K) in 8 of decomposition, or 126 K (24%; +37 K) with graphite, against 86 K. Temperatures outside 50 to 650 °C count as those ends, and without graphite 9 of the 15 precursors didn't decompose below 650 °C. Most of the processes that grew the metal burn the ligands of Ru, Rh or Ir, and none confirms the model's growth from a chloride, or of a silicide or an aluminide. The model also missed our pass mark on published processes for Co, Cu, Ni, Pt, W and four nitrides, with no silicide or aluminide among them. They were listed beforehand, but the model was then changed after runs on closely related cycles, and a few weren't calculated. In rev-vdW-DF2 it grew the metal in 13 of 15 that did (7 if every adsorbate crowds every other, and 4 in RPBE), though two of those were only a Cu precursor's own decomposition. The count stayed at 13 until more of nitrogen's steps were added, which made it 14, but that came after these results had been seen, so the gain is no test. It grew the metal in just 2 of 12 more that had been set aside as poorer tests. It grew a conducting nitride in 2 of 10 that did, and only from 450 °C. Of 28 that gave an oxide, another nitride or nothing, it wrongly grew the conductor in 11 (4 with that crowding), and nothing in 14. With O₂ or O₃ as the only co-reactant, all 12 processes of Co, Cu, Ni and W really gave oxides, but it gave the metal in 7. It was off by a mean 122 K (23% of the absolute temperature; +89 K with its sign) in 11 lowest reported temperatures of growth, most of all on the nitrides, against 79 K for guessing their median. In 11 temperatures of decomposition, many only bounds and none on Cu or Ni, it was off by 264 K (51%; +264 K), or 135 K (26%; +84 K) with graphite, against 66 K. Those figures count as 650 °C the 2 that didn't grow below that, and the 7 that didn't decompose (1 with graphite)."], "members": [{"member": "Mo(110)", "note": "The precursor's carbon has no sink in the model's main runs, so any that stays shuts the face, and limits the growth by assumption. A lack of deposition by the precursor alone, or a window's upper end, is therefore no sign that it's stable. In the other limit, if its carbon can also become graphite with no barrier, which may be too easy, the precursor alone first goes on depositing at 150 °C in rev-vdW-DF2. Only bare C atoms and chains become graphite, so any other fragments can jam the face, and delay that by over 100 K. Growth counts as self-limited at 350 to 650 °C in optB88-vdW; 125 to 200, 350 to 475 and 550 to 650 °C in RPBE, though it's unlimited at a lower temperature. Only thresholds tell the two apart, so it may still rise in step with the dose. Near or below the simulated amounts of CN*, DFT's layers rebuild the face or react, so their saturation is unsure, and a real face may go on reacting.", "rev-vdW-DF2": 0.0, "r²SCAN+rVV10": 0.0, "optB88-vdW": 0.0, "RPBE": 0.0}, {"member": "β-Mo₂N(001)", "note": "On a nitride the model has only some of the states through which a real cycle may run, and the metal has to lose its halogens and organic ligands before it joins the film. That can decide the outcome, so a lack of growth may be false. In rev-vdW-DF2 a deposit of another composition grows at 625 °C, which doesn't count as the film. At 625 °C the solids gain 0.8 N for each Mo. The precursor's carbon has no sink in the model's main runs, so any that stays shuts the face, and limits the growth by assumption. A lack of deposition by the precursor alone, or a window's upper end, is therefore no sign that it's stable. In the other limit, if its carbon can also become graphite with no barrier, which may be too easy, the precursor alone first goes on depositing at 350 °C in rev-vdW-DF2. Only bare C atoms and chains become graphite, so any other fragments can jam the face, and delay that by over 100 K. Near or below the simulated amounts of C* and N*, DFT's layers rebuild the face or react, so their saturation is unsure, and a real face may go on reacting.", "rev-vdW-DF2": 0.0, "r²SCAN+rVV10": 0.0, "optB88-vdW": 0.0, "RPBE": 0.0}], "agreement": {"margin": 25.0, "all methods but RPBE": {"on_each_member's_sign": {"agree": 0, "disagree": 0, "too_close_to_tell": 2}, "on_each_pair's_order": {"agree": 0, "disagree": 0, "too_close_to_tell": 1}}, "all methods": {"on_each_member's_sign": {"agree": 0, "disagree": 0, "too_close_to_tell": 2}, "on_each_pair's_order": {"agree": 0, "disagree": 0, "too_close_to_tell": 1}}, "r²SCAN+rVV10 against rev-vdW-DF2": {"on_each_member's_sign": {"agree": 0, "disagree": 0, "too_close_to_tell": 2}, "on_each_pair's_order": {"agree": 0, "disagree": 0, "too_close_to_tell": 1}, "mean_difference": 0.0, "mean_absolute_difference_as_percent_of_the_mean_size": null, "mean_absolute_difference_in_changes_between_members_as_percent_of_their_mean_size": null}, "optB88-vdW against rev-vdW-DF2": {"on_each_member's_sign": {"agree": 0, "disagree": 0, "too_close_to_tell": 2}, "on_each_pair's_order": {"agree": 0, "disagree": 0, "too_close_to_tell": 1}, "mean_difference": 0.0, "mean_absolute_difference_as_percent_of_the_mean_size": null, "mean_absolute_difference_in_changes_between_members_as_percent_of_their_mean_size": null}, "RPBE against rev-vdW-DF2": {"on_each_member's_sign": {"agree": 0, "disagree": 0, "too_close_to_tell": 2}, "on_each_pair's_order": {"agree": 0, "disagree": 0, "too_close_to_tell": 1}, "mean_difference": 0.0, "mean_absolute_difference_as_percent_of_the_mean_size": null, "mean_absolute_difference_in_changes_between_members_as_percent_of_their_mean_size": null}}}]}